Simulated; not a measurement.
{"material": "perovskite BaTiO₃ with 2 Ca for Ba and 2 Hf for Ti in 8 formula units, with its cations in a quasi-random order, stress-free", "wanted": "its energy against competing phases", "series": ["perovskite ATiO₃ with 2 Ca for A and 2 Hf for Ti in 8 formula units, with its cations in a quasi-random order, stress-free: A changes", "perovskite BaTiO₃ with 2 M for Ba and 2 Hf for Ti in 8 formula units, with its cations in a quasi-random order, stress-free: M changes", "perovskite BaTiO₃ with 2 Ca for Ba and 2 M for Ti in 8 formula units, with its cations in a quasi-random order, stress-free: M changes", "perovskite BaTiO₃ with 2 Ca for Ba in 8 formula units, made neutral, with its cations in a quasi-random order, stress-free: what makes it neutral changes", "perovskite BaTiO₃ with n times 1 Ca for Ba and 1 Hf for Ti, with its cations in a quasi-random order, stress-free: the share changes"], "method": "Plane-wave PAW DFT in VASP 6.6.1 (a patched build, r10), at 0 K and without spin, in a neutral periodic cell, Ba₆Ca₂Ti₆Hf₂O₂₄. It has a cutoff of 600 eV, mostly the GW potentials, a correction for Pulay stress, and 8 k-points, moved a quarter of a step off Γ. Its cations' order is the one in that cell whose pair correlations are nearest to a random alloy's. The learned potential PET-MAD searched for distortions from 34 shaken starts, and PBEsol relaxed its lowest 3 minima and went on from the lowest. As the cell repeats, its added Ca and Hf atoms form endless rows of sites under 4 Å apart. Each functional relaxed the atoms and the lattice itself, and went on downhill wherever a vibration at Γ was unstable, alone or with a strain, whose stiffness was taken from the learned potential. So only distortions with this cell's period were tried. Each other phase has its own search and relaxations, in a cell and on a k-mesh of its own. HSE06's energies are for the r²SCAN+rVV10 structures, as PBEsol's on a fine k-mesh plus the hybrid's change from it on a coarse one.", "definitions": "A formula unit is that of the undoped host, BaTiO₃, with its share of any added or missing atoms. Energies have no zero-point or thermal part, and no surfaces. A cell's framework is the bonds of the cations on Ti's sites, up to 1.3 times each one's mean length. The cell counts as its phase while it keeps most of the ideal framework's bonds, gains few others, and keeps roughly its shape, so it may be tilted, distorted, or rebuilt around a dopant. Coordinations are Hoppe's effective ones. Other compounds of these elements, which weren't tried, may lie lower.", "known_errors": ["These energies have no check against measurements for such oxides.", "In four cases, finer k-meshes moved these energies by up to 1.5 meV per formula unit (6% of that difference), and HSE06's by up to 4 meV (1% of that one).", "A doped cell is one arrangement, and not an average over them. So the arrangement, and the cell's shape, can decide the sign of a change, and of a trend with the share.", "The learned potential slightly favours polar forms. Of the first 135 cells that were searched again from another seed, two ended lower, by 1 and 4 meV per formula unit. "], "a_formula_unit_could_split_into": {"perovskite BaTiO₃": 0.75, "perovskite CaHfO₃": 0.25}, "its energy over the compounds into which it could split, in meV per formula unit": {"r²SCAN+rVV10": 114.9, "PBEsol": 115.0, "LDA": 143.4, "HSE06": 85.3, "methods_agree_on_the_sign": "yes"}, "each_phase_in_r²SCAN+rVV10": {"perovskite": {"space_group": "Cm", "a_b_c_A": [4.103, 3.987, 3.987], "volume_per_formula_unit_A3": 65.21, "mean_bond_A_and_coordination": {"Ca": [2.578, 7.5], "Ba": [2.855, 11.8], "Ti": [1.928, 4.9], "Hf": [2.062, 6.0]}, "framework's_bonds": {"ideal": 48, "lost": 0, "new": 0}, "largest_shift_from_an_ideal_site_A": 0.51, "HSE06_gap_eV": 3.97}, "perovskite BaTiO₃": {"space_group": "R3m", "a_b_c_A": [4.005, 4.005, 4.007], "volume_per_formula_unit_A3": 64.27, "mean_bond_A_and_coordination": {"Ba": [2.829, 11.9], "Ti": [1.952, 5.1]}, "framework's_bonds": {"ideal": 24, "lost": 0, "new": 0}, "largest_shift_from_an_ideal_site_A": 0.19, "HSE06_gap_eV": 3.87}, "perovskite CaHfO₃": {"space_group": "Pnma", "a_b_c_A": [3.98, 3.98, 3.971], "volume_per_formula_unit_A3": 62.87, "mean_bond_A_and_coordination": {"Ca": [2.443, 6.4], "Hf": [2.079, 6.0]}, "framework's_bonds": {"ideal": 24, "lost": 0, "new": 0}, "largest_shift_from_an_ideal_site_A": 0.62, "HSE06_gap_eV": 6.17}}, "run_times": ["a search with the learned potential PET-MAD, 3 runs (20 to 40 atoms): 56 to 298 s each on 16 vCPUs (AMD EPYC, Intel Xeon).", "PBEsol relaxation in VASP, 5 runs (40 atoms): 212 to 1,265 s each on 32 vCPUs (AMD EPYC, Intel Xeon).", "PBEsol forces on displaced atoms in VASP, 4 runs (40 atoms): 1,366 to 2,194 s each on 32 vCPUs (AMD EPYC, Intel Xeon).", "r²SCAN+rVV10 relaxation in VASP (40 atoms): 1,800 s on 32 vCPUs (AMD EPYC).", "PBEsol permittivity and Born charges by perturbation theory in VASP, 2 runs (40 atoms): 2,241 to 2,822 s each on 32 vCPUs (AMD EPYC, Intel Xeon).", "r²SCAN+rVV10 forces on displaced atoms in VASP, 4 runs (40 atoms): 852 to 1,417 s each on 32 vCPUs (AMD EPYC).", "r²SCAN+rVV10 relaxation under constant forces in VASP, 5 runs (40 atoms): 1,088 to 2,022 s each on 32 vCPUs (AMD EPYC).", "r²SCAN+rVV10 levels on a fine mesh in VASP (40 atoms): 1,020 s on 32 vCPUs (AMD EPYC).", "PBEsol relaxation under constant forces in VASP, 2 runs (40 atoms): 468 to 625 s each on 32 vCPUs (Intel Xeon).", "PBEsol levels on a fine mesh in VASP, 2 runs (40 atoms): 486 to 710 s each on 32 vCPUs (AMD EPYC).", "LDA relaxation in VASP, 2 runs (40 atoms): 817 to 1,360 s each on 32 vCPUs (AMD EPYC).", "LDA forces on displaced atoms in VASP, 7 runs (40 atoms): 223 to 1,917 s each on 32 vCPUs (AMD EPYC).", "LDA permittivity and Born charges by perturbation theory in VASP (40 atoms): 2,570 s on 32 vCPUs (AMD EPYC).", "LDA relaxation under constant forces in VASP, 2 runs (40 atoms): 762 to 943 s each on 32 vCPUs (AMD EPYC).", "LDA levels on a fine mesh in VASP (40 atoms): 1,296 s on 32 vCPUs (AMD EPYC).", "HSE06 single point in VASP, 3 runs (20 to 40 atoms): 391 to 1,007 s each on 32 vCPUs (AMD EPYC, Intel Xeon).", "dielectric-dependent hybrid single point in VASP (40 atoms): 1,039 s on 32 vCPUs (AMD EPYC).", "PBEsol relaxation in VASP, 6 runs (20 atoms): 111 to 265 s each on 16 vCPUs (AMD EPYC, Intel Xeon).", "PBEsol forces on displaced atoms in VASP, 4 runs (20 atoms): 459 to 845 s each on 16 vCPUs (AMD EPYC, Intel Xeon).", "r²SCAN+rVV10 relaxation in VASP, 2 runs (20 atoms): 628 to 703 s each on 16 vCPUs (AMD EPYC).", "PBEsol permittivity and Born charges by perturbation theory in VASP, 2 runs (20 atoms): 519 to 1,120 s each on 16 vCPUs (AMD EPYC, Intel Xeon).", "r²SCAN+rVV10 forces on displaced atoms in VASP, 4 runs (20 atoms): 689 to 859 s each on 16 vCPUs (AMD EPYC).", "LDA relaxation in VASP, 2 runs (20 atoms): 174 to 231 s each on 16 vCPUs (AMD EPYC, Intel Xeon).", "LDA forces on displaced atoms in VASP, 3 runs (20 atoms): 153 to 547 s each on 16 vCPUs (AMD EPYC).", "PBEsol levels on a fine mesh in VASP, 2 runs (20 atoms): 204 to 291 s each on 16 vCPUs (AMD EPYC)."]}